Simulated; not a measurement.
{"formula": "La6ScGe2S14", "space_group": "P3", "property": "plasma frequency and Fermi velocity", "method": {"name": "r²SCAN", "program": "The DFT code and BoltzTraP2 26.3.1", "known_error": "In our tests on 28 metals, its plasma frequencies missed the measured ones by 13% in the median and were mostly too high, most of all in the magnets Fe and FeSn, at 1.7 and 2.6 times the measured."}, "notes": ["BoltzTraP2 interpolated the bands from 233 irreducible k-points. The sums over the Fermi surface are at 300 K, without spin–orbit coupling. The plasma frequency is Drude's, unscreened. All electrons are taken to have one mean free path λ, which isn't calculated. Correlations that make electrons heavier are left out."], "caution": "Some of these results are doubtful; see the notes after them.", "structure": {"cell": {"a": 10.384, "c": 5.908}, "sites": [["La", "3d", 0.131, 0.3652, 0], ["La", "3d", 0.3607, 0.2328, 0.483], ["Sc", "1a", 0, 0, 0.765], ["Ge", "1b", "1/3", "2/3", 0.4218], ["Ge", "1c", "2/3", "1/3", 0.9008], ["S", "1b", "1/3", "2/3", 0.7998], ["S", "1c", "2/3", "1/3", 0.2718], ["S", "3d", 0.0865, 0.2415, 0.5266], ["S", "3d", 0.1042, 0.5869, 0.2677], ["S", "3d", 0.2412, 0.1558, 0.9968], ["S", "3d", 0.5214, 0.1085, 0.7545]], "relaxed_in": "r²SCAN", "starting_structure": "a guess, made by putting other elements into another crystal's structure, and relaxing or resizing it with learned potentials"}, "values": {"plasma_frequency_eV": 0.76, "rms_fermi_velocity_1e5_m_per_s": 1.8, "resistivity_times_mean_free_path_1e-16_ohm_m2": 158, "lowest_plasma_frequency_eV": 0.32, "highest_plasma_frequency_eV": 1.24, "resistivity_times_mean_free_path_along_best_axis_1e-16_ohm_m2": 61.4, "resistivity_times_mean_free_path_along_worst_axis_1e-16_ohm_m2": 726}, "ground_state": {"method": "r²SCAN", "program": "dft", "energy_above_hull_meV_per_atom": 21, "magnetic_order": "none"}, "notes_on_the_results": {"notes": ["The plasma frequency is 0.32 eV in the ab plane and 1.24 along c, with a root mean square of 0.76. On their own k-mesh, these sums have 0.16 states per eV and atom at the Fermi level.", "The resistivity times λ is 726 × 10⁻¹⁶ Ω m² in the ab plane and 61.4 along c, with a harmonic mean of 158.", "Its free electrons move almost only along one direction. Such a metal often opens a gap by a Peierls distortion, which needs a larger cell or less symmetry than the relaxation allows.", "The remaining notes are on the crystal's structure and ground state.", "The ground state's Fermi level lies about 0.2 eV above a gap of about 2.1 eV, with 1 electron between them for every 23 atoms. A functional without exact exchange, or a high symmetry, can spread out a carrier that the real crystal traps."]}, "run_times": {"this_property": ["r²SCAN single point with band energies, 5 runs (23 atoms, 112 k-points): from 23 s (bands at 34 k-points) to 1.8 min (bands at 320 k-points) on 16 vCPUs (AMD EPYC), summing to 6.0 min.", "BoltzTraP2, band interpolation and Boltzmann transport, 3 runs (23 atoms, 4 bands): from 2 s (34 irreducible k-points) to 2 s (233 irreducible k-points) on 4 vCPUs (AMD EPYC), summing to 6 s.", "Together these used 97 vCPU-minutes."]}}